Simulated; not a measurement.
{"series": "Diffusion of Nb along the Σ5 (210)[001] symmetric tilt boundary of metals", "what_changes": "the host", "about": "These values are gathered from the members' own records, and the series may have further members that aren't given here. A pair of members is compared in the methods that have both. The methods disagree on it if two put it in opposite orders, each by more than any stated margin, and it's otherwise too close to tell if one is within that margin. Signs are counted likewise. A percentage is null where the mean size is within the margin. Agreement between methods doesn't show that they're right.", "quantities": [{"quantity": "activation energy in the easiest direction, in eV", "methods_and_checks": ["r²SCAN forms and saddles in the DFT code, from a learned potential's search, with the other methods as single points on those structures, scaled to their own lattices. They're at 0 K, with one defect in a small periodic cell. Each activation energy counts from the lowest state in its own cell, so a boundary that binds the mover can have a higher one than the crystal and still carry more. H, B, C, N and O were made to travel only as interstitials. This sort missed its lab check, of activation energies in metals. Differences between guests in one metal were off by 0.41 eV, or 148% of their measured size. Differences between metals' self-diffusion were off by 0.50 eV, or 54% of their measured size. Most guests' measurements are of the triple product, which includes segregation, and were compared with the route's top over the guest in the perfect crystal. The median of three of our higher-energy boundaries stood for a polycrystal. Each was taken in its easiest direction, though a real polycrystal needs the harder ones too."], "members": [{"member": "Cu (fcc)", "r²SCAN": 1.19, "PBEsol": 1.2, "RPBE": 0.94}, {"member": "Mo (bcc)", "r²SCAN": 3.26, "PBEsol": 3.28, "RPBE": 3.1}, {"member": "Rh (fcc)", "r²SCAN": 2.17, "PBEsol": 2.33, "RPBE": 1.98}, {"member": "Ir (fcc)", "r²SCAN": 2.98, "PBEsol": 3.21, "RPBE": 2.77}], "agreement": {"margin": 0.05, "all methods": {"on_each_member's_sign": {"agree": 4, "disagree": 0}, "on_each_pair's_order": {"agree": 6, "disagree": 0}}, "PBEsol against r²SCAN": {"on_each_member's_sign": {"agree": 4, "disagree": 0}, "on_each_pair's_order": {"agree": 6, "disagree": 0}, "mean_difference": 0.105, "mean_absolute_difference_as_percent_of_the_mean_size": 4.4, "mean_absolute_difference_in_changes_between_members_as_percent_of_their_mean_size": 11.4}, "RPBE against r²SCAN": {"on_each_member's_sign": {"agree": 4, "disagree": 0}, "on_each_pair's_order": {"agree": 6, "disagree": 0}, "mean_difference": -0.202, "mean_absolute_difference_as_percent_of_the_mean_size": 8.4, "mean_absolute_difference_in_changes_between_members_as_percent_of_their_mean_size": 4.1}}}, {"quantity": "segregation energy of the lowest state, in eV (negative where it's bound)", "methods_and_checks": ["r²SCAN forms and saddles in the DFT code, from a learned potential's search, with the other methods as single points on those structures, scaled to their own lattices. They're at 0 K, with one defect in a small periodic cell. Each activation energy counts from the lowest state in its own cell, so a boundary that binds the mover can have a higher one than the crystal and still carry more. H, B, C, N and O were made to travel only as interstitials. This sort missed its lab check, of activation energies in metals. Differences between guests in one metal were off by 0.41 eV, or 148% of their measured size. Differences between metals' self-diffusion were off by 0.50 eV, or 54% of their measured size. Most guests' measurements are of the triple product, which includes segregation, and were compared with the route's top over the guest in the perfect crystal. The median of three of our higher-energy boundaries stood for a polycrystal. Each was taken in its easiest direction, though a real polycrystal needs the harder ones too."], "members": [{"member": "Cu (fcc)", "r²SCAN": -0.71, "PBEsol": -0.72, "RPBE": -0.47}, {"member": "Mo (bcc)", "r²SCAN": -0.23, "PBEsol": -0.21, "RPBE": -0.2}, {"member": "Rh (fcc)", "r²SCAN": -0.1, "PBEsol": -0.17, "RPBE": -0.08}, {"member": "Ir (fcc)", "r²SCAN": -0.2, "PBEsol": -0.27, "RPBE": -0.19}], "agreement": {"margin": 0.05, "all methods": {"on_each_member's_sign": {"agree": 4, "disagree": 0}, "on_each_pair's_order": {"agree": 4, "disagree": 0, "too_close_to_tell": 2}}, "PBEsol against r²SCAN": {"on_each_member's_sign": {"agree": 4, "disagree": 0}, "on_each_pair's_order": {"agree": 4, "disagree": 0, "too_close_to_tell": 2}, "mean_difference": -0.0325, "mean_absolute_difference_as_percent_of_the_mean_size": 13.7, "mean_absolute_difference_in_changes_between_members_as_percent_of_their_mean_size": 17.7}, "RPBE against r²SCAN": {"on_each_member's_sign": {"agree": 4, "disagree": 0}, "on_each_pair's_order": {"agree": 5, "disagree": 0, "too_close_to_tell": 1}, "mean_difference": 0.075, "mean_absolute_difference_as_percent_of_the_mean_size": 24.2, "mean_absolute_difference_in_changes_between_members_as_percent_of_their_mean_size": 37.6}}}, {"quantity": "activation energy in the easiest direction less the perfect crystal's, in eV", "methods_and_checks": ["r²SCAN forms and saddles in the DFT code, from a learned potential's search, with the other methods as single points on those structures, scaled to their own lattices. They're at 0 K, with one defect in a small periodic cell. Each activation energy counts from the lowest state in its own cell, so a boundary that binds the mover can have a higher one than the crystal and still carry more. H, B, C, N and O were made to travel only as interstitials. This sort missed its lab check, of activation energies in metals. Differences between guests in one metal were off by 0.41 eV, or 148% of their measured size. Differences between metals' self-diffusion were off by 0.50 eV, or 54% of their measured size. Most guests' measurements are of the triple product, which includes segregation, and were compared with the route's top over the guest in the perfect crystal. The median of three of our higher-energy boundaries stood for a polycrystal. Each was taken in its easiest direction, though a real polycrystal needs the harder ones too."], "members": [{"member": "Cu (fcc)", "r²SCAN": -0.59, "PBEsol": -0.7, "RPBE": -0.65}, {"member": "Mo (bcc)", "r²SCAN": -1.18, "PBEsol": -0.98, "RPBE": -0.88}, {"member": "Rh (fcc)", "r²SCAN": -1.5, "PBEsol": -1.7, "RPBE": -1.45}, {"member": "Ir (fcc)", "r²SCAN": -1.38, "PBEsol": -1.51, "RPBE": -1.33}], "agreement": {"margin": 0.05, "all methods": {"on_each_member's_sign": {"agree": 4, "disagree": 0}, "on_each_pair's_order": {"agree": 6, "disagree": 0}}, "PBEsol against r²SCAN": {"on_each_member's_sign": {"agree": 4, "disagree": 0}, "on_each_pair's_order": {"agree": 6, "disagree": 0}, "mean_difference": -0.06, "mean_absolute_difference_as_percent_of_the_mean_size": 13.8, "mean_absolute_difference_in_changes_between_members_as_percent_of_their_mean_size": 41.6}, "RPBE against r²SCAN": {"on_each_member's_sign": {"agree": 4, "disagree": 0}, "on_each_pair's_order": {"agree": 6, "disagree": 0}, "mean_difference": 0.085, "mean_absolute_difference_as_percent_of_the_mean_size": 9.9, "mean_absolute_difference_in_changes_between_members_as_percent_of_their_mean_size": 36.9}}}, {"quantity": "activation energy of that mover's dilute flux in the easiest direction less the perfect crystal's, in eV (with the segregation energy counted)", "methods_and_checks": ["r²SCAN forms and saddles in the DFT code, from a learned potential's search, with the other methods as single points on those structures, scaled to their own lattices. They're at 0 K, with one defect in a small periodic cell. Each activation energy counts from the lowest state in its own cell, so a boundary that binds the mover can have a higher one than the crystal and still carry more. H, B, C, N and O were made to travel only as interstitials. This sort missed its lab check, of activation energies in metals. Differences between guests in one metal were off by 0.41 eV, or 148% of their measured size. Differences between metals' self-diffusion were off by 0.50 eV, or 54% of their measured size. Most guests' measurements are of the triple product, which includes segregation, and were compared with the route's top over the guest in the perfect crystal. The median of three of our higher-energy boundaries stood for a polycrystal. Each was taken in its easiest direction, though a real polycrystal needs the harder ones too."], "members": [{"member": "Cu (fcc)", "r²SCAN": -1.3, "PBEsol": -1.42, "RPBE": -1.12}, {"member": "Mo (bcc)", "r²SCAN": -1.41, "PBEsol": -1.18, "RPBE": -1.08}, {"member": "Rh (fcc)", "r²SCAN": -1.61, "PBEsol": -1.87, "RPBE": -1.53}, {"member": "Ir (fcc)", "r²SCAN": -1.58, "PBEsol": -1.78, "RPBE": -1.51}], "agreement": {"margin": 0.05, "all methods": {"on_each_member's_sign": {"agree": 4, "disagree": 0}, "on_each_pair's_order": {"agree": 4, "disagree": 1, "too_close_to_tell": 1}}, "PBEsol against r²SCAN": {"on_each_member's_sign": {"agree": 4, "disagree": 0}, "on_each_pair's_order": {"agree": 4, "disagree": 1, "too_close_to_tell": 1}, "mean_difference": -0.0875, "mean_absolute_difference_as_percent_of_the_mean_size": 13.7, "mean_absolute_difference_in_changes_between_members_as_percent_of_their_mean_size": 140.9}, "RPBE against r²SCAN": {"on_each_member's_sign": {"agree": 4, "disagree": 0}, "on_each_pair's_order": {"agree": 4, "disagree": 0, "too_close_to_tell": 2}, "mean_difference": 0.165, "mean_absolute_difference_as_percent_of_the_mean_size": 11.2, "mean_absolute_difference_in_changes_between_members_as_percent_of_their_mean_size": 80.0}}}]}